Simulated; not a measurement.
{"material": "Pm-3m Ca₃SnO(110) on Fm-3m CaF₂(110)", "family": "junctions of semiconductors and insulators", "design": {"substrate": "CaF2", "film": "Ca3SnO", "fit": 1}, "method": "One abrupt interface between two stoichiometric slabs in vacuum, at 0 K, with the film strained to the substrate. Indices are on the axes of each space group's standard setting. Each crystal was relaxed beforehand in r²SCAN+rVV10 in VASP. The learned potential PET-MAD ranked its faces and endings, and with D3 chose the arrangement, and but for magnetic metals and some other magnets set the film's thinning and inner displacements and each slab's far face, which DFT holds as they are. r²SCAN+rVV10 in our DFT code (PAW, 480 eV, dipole correction) relaxed up to 6 Å on each side of the interface, and the same atoms of each slab alone, for up to three pairs of endings. The values are those of the pair with the highest work of separation less the cost of its two cuts, which is the potential's less what the bare slabs gain in DFT. Band edges are those of the unstrained bulk crystals in HSE06, plus any spin–orbit shift from r²SCAN in VASP, lined up by the atoms' potentials in each slab's middle, and followed to the interface along any field there.", "check_against_measurements": {"summary": "The valence offsets were compared with published measurements on 103 pairs, whatever face was measured, and the conduction offsets on 40, many of them derived from measured gaps. They were 0.91 and 0.93 eV off (root mean square). Half of the valence offsets were within 0.38 eV, but 19 missed by over 1 eV, and the worst by 3.9 eV. Sorted afterwards, those with a face that is said to be made neutral by a partly filled plane, or with a warning of a field, did no better than predicting no change, and those with a gap of over 6 eV were about 1.2 eV off. The work and the dipole are unchecked. About a fifth of the library was added after this comparison: most of its magnets, ordered alloys and semimetals, every crystal of over 24 atoms, and those with Pr, Nd or a noble gas.", "properties": {"valence offset": {"bar": "missed, with a mean error in a change of 0.92 eV, against a bar of 0.35 and 1.76 for predicting no change", "least_change_taken_as_resolved": "0.95 eV"}, "conduction offset": {"bar": "missed, with a mean error in a change of 0.70 eV, against a bar of 0.35 and 1.42 for predicting no change", "least_change_taken_as_resolved": "0.95 eV"}}}, "known_limit": "Our DFT code often warns that a k-mesh, which is shifted off Γ, lacks the crystal's symmetry. For 107 bulk crystals with that warning, the HSE06 gaps were within 0.1 eV of VASP's. Its effect on the slabs is untested.", "warnings": ["Nothing tests how far the two crystals would react in time, or whether this interface could be grown. Other faces, endings or oxygen contents can give very different values."], "caution": "Some of these results are doubtful; see the notes after them.", "substrate": {"formula": "CaF2", "space_group": "Fm-3m", "lattice_lengths_A": [5.427, 5.427, 5.427], "face": "(110)", "cells_in_the_ending": 1, "outer_planes_before_relaxing": "CaF₂, CaF₂ at 1.9 Å", "on_the_relaxed_bare_face": "each element's outermost atom lies at a depth of 0.0 Å for F and 0.2 Å for Ca", "hse06_gap_eV": 9.49, "r2scan_rvv10_gap_without_spin_orbit_coupling_eV": 7.94, "spin_orbit_coupling_included": false, "bare_ionisation_energy_eV": 8.78, "bare_electron_affinity_eV": -0.71}, "film": {"formula": "Ca3SnO", "space_group": "Pm-3m", "lattice_lengths_A": [4.809, 4.809, 4.809], "face": "(110)", "cells_in_the_ending": 1, "outer_planes_before_relaxing": "Ca, CaSnO at 1.7 Å (the cut goes through a plane of Ca₂, and leaves it partly filled, with Ca)", "on_the_relaxed_bare_face": "each element's outermost atom lies at a depth of 0.0 Å for Ca, 1.4 Å for O and 1.4 Å for Sn", "note": "The lattice lengths are the unstrained crystal's, and the bare levels the strained film's.", "hse06_gap_eV": 0.24, "r2scan_rvv10_gap_without_spin_orbit_coupling_eV": 0.12, "spin_orbit_coupling_included": true, "bare_ionisation_energy_eV": 1.7, "bare_electron_affinity_eV": 1.46}, "fit": "2 cells of Ca₃SnO(110) on 3 of CaF₂(110), with [1-10] along [1-1-2], in 62.5 Å² and 160 atoms; the film is strained by −2.3% and −2.3% in the plane and +1.2% along its normal", "values": {"valence_offset_eV": 8.4, "conduction_offset_eV": -0.85, "work_of_separation_J_per_m2": 1.04, "shortest_distance_across_A": 2.21, "interface_dipole_eV": 1.32, "alignment": "straddling (type I), with the lower conduction edge in Ca₃SnO and the higher valence edge in Ca₃SnO"}, "standard_errors": {}, "definitions": {"valence_offset_eV": "The film's valence edge less the substrate's.", "conduction_offset_eV": "The film's conduction edge less the substrate's.", "work_of_separation_J_per_m2": "The energy to part the interface into two relaxed slabs, with the film still strained.", "shortest_distance_across_A": "The shortest distance between an atom of the substrate and one of the film.", "interface_dipole_eV": "How far joining raises the film's levels against the substrate's, from where a common vacuum level puts them."}, "search": ["the learned potential PET-MAD, with D3's dispersion, relaxed 32 placings, and has a work of separation of 1.47 J/m² for this one", "CaF₂ ends, before relaxing and in one cell of its face, in CaF₂, CaF₂ at 1.9 Å", "Ca₃SnO ends, before relaxing and in one cell of its face, in Ca, CaSnO at 1.7 Å (the cut goes through a plane of Ca₂, and leaves it partly filled, with Ca)"], "other_endings": [], "bonding": "shortest distance across 2.21 Å (Ca–F, the film's atom first); contacts within 1.17 times their covalent radii and 0.7 Å of both atoms' shortest: Ca–F 9.6 per nm² at 2.21–2.59 Å, O–Ca 1.6 per nm² at 2.63 Å, Sn–Ca 1.6 per nm² at 3.19 Å", "structure": {"cell_A": [[3.837, 5.427, 0.0], [-7.675, 5.427, 0.0], [0.0, 0.0, 56.0]], "symbols": "Ca F F Ca F F Ca F F Ca F F Ca F F Ca F F Ca F F Ca F F Ca F F Ca F F Ca F F Ca F F Ca F F Ca F F Ca F F Ca F F Ca F F Ca F F Ca F F Ca F F Ca F F Ca F F Ca F F Ca F F Ca F F Ca F F Ca F F Ca F F Ca F F Ca F F Ca Ca Sn O Ca Ca Ca Sn O Ca Ca Ca Sn O Ca Ca Ca Sn O Ca Ca Ca Sn O Ca Ca Ca Sn O Ca Ca Ca Sn O Ca Ca Ca Sn O Ca Ca Ca Sn O Ca Ca Ca Sn O Ca Ca Ca Sn O Ca Ca Ca Sn O Ca Ca Ca Sn O Ca Ca Ca Sn O Ca", "substrate_atoms": 90, "positions_from_the_learned_potential_A": [[-1.92, 8.14, 7.02], [-3.83, 9.43, 6.84], [-3.83, 6.85, 6.83], [-3.84, 5.43, 8.69], [-1.92, 6.78, 8.79], [-5.75, 4.08, 8.8], [-1.92, 8.14, 10.71], [-3.84, 9.5, 10.68], [-3.84, 6.78, 10.68], [-3.84, 5.43, 12.61], [-1.92, 6.78, 12.61], [-5.76, 4.07, 12.61], [-1.92, 8.14, 14.53], [-3.84, 9.5, 14.53], [-3.84, 6.78, 14.53], [-3.84, 5.43, 16.44], [-1.92, 6.78, 16.44], [-5.76, 4.07, 16.44], [-1.92, 8.14, 18.36], [-3.84, 9.5, 18.36], [-3.84, 6.78, 18.36], [-3.83, 5.4, 20.24], [-1.96, 6.78, 20.36], [-5.74, 4.07, 20.33], [-1.92, 8.16, 22.16], [-3.84, 9.51, 22.23], [-3.98, 6.79, 22.4], [-3.8, 5.42, 24.22], [-1.91, 6.7, 24.04], [-5.68, 4.02, 24.14], [-5.75, 8.14, 7.02], [0.0, 4.0, 6.84], [0.0, 1.43, 6.83], [-7.67, 5.43, 8.69], [-5.75, 6.78, 8.79], [1.92, 4.08, 8.8], [-5.76, 8.14, 10.71], [0.0, 4.07, 10.68], [0.0, 1.35, 10.68], [0.0, 0.0, 12.61], [-5.76, 6.78, 12.61], [1.92, 4.07, 12.61], [-5.76, 8.14, 14.53], [0.0, 4.07, 14.53], [0.0, 1.36, 14.53], [-7.67, 5.43, 16.44], [-5.76, 6.78, 16.44], [1.92, 4.07, 16.44], [1.92, 2.71, 18.36], [0.0, 4.07, 18.36], [0.0, 1.36, 18.36], [-7.67, 5.43, 20.22], [-5.76, 6.77, 20.31], [1.92, 4.1, 20.28], [1.91, 2.74, 22.06], [-0.05, 4.08, 22.19], [0.12, 1.36, 22.45], [-3.92, 10.68, 24.21], [-5.89, 6.42, 24.91], [1.82, 4.0, 24.01], [-1.92, 2.71, 7.02], [-3.83, 4.0, 6.84], [0.0, 6.85, 6.83], [0.0, 5.43, 8.69], [1.92, 6.78, 8.79], [-1.92, 4.08, 8.8], [-1.92, 2.71, 10.71], [-3.84, 4.07, 10.68], [0.0, 6.78, 10.68], [0.0, 5.43, 12.61], [1.92, 6.78, 12.61], [-1.92, 4.07, 12.61], [-1.92, 2.71, 14.53], [-3.84, 4.07, 14.53], [0.0, 6.78, 14.53], [0.0, 5.43, 16.44], [1.92, 6.78, 16.44], [-1.92, 4.07, 16.44], [-1.92, 2.71, 18.36], [-3.84, 4.07, 18.36], [-0.0, 6.78, 18.36], [-0.01, 5.44, 20.21], [-1.86, 1.35, 20.39], [-1.93, 4.06, 20.33], [-1.89, 2.7, 22.27], [-3.78, 4.1, 22.31], [0.03, 6.83, 22.21], [-0.0, 5.45, 23.99], [1.95, 6.74, 24.3], [-1.91, 3.99, 24.38], [1.1, 3.19, 49.17], [-5.88, 5.52, 47.88], [-3.93, 8.29, 47.72], [0.05, 1.7, 47.79], [2.79, 5.57, 46.23], [0.86, 2.84, 45.95], [-3.88, 8.35, 44.35], [-5.83, 5.59, 44.33], [1.86, 4.26, 44.32], [0.9, 2.9, 42.64], [2.82, 5.62, 42.64], [-5.81, 5.62, 40.92], [-3.9, 8.33, 40.92], [-0.06, 1.55, 40.92], [2.82, 5.62, 39.2], [0.9, 2.9, 39.2], [-3.9, 8.33, 37.48], [-5.81, 5.62, 37.48], [1.86, 4.26, 37.48], [0.9, 2.9, 35.76], [2.82, 5.62, 35.76], [-5.81, 5.62, 34.04], [-3.9, 8.33, 34.04], [-0.06, 1.55, 34.04], [2.82, 5.62, 32.31], [0.9, 2.9, 32.31], [-3.89, 8.33, 30.55], [-5.8, 5.62, 30.64], [1.84, 4.26, 30.66], [0.77, 2.93, 29.0], [2.75, 5.68, 28.72], [-5.81, 5.62, 27.22], [-3.88, 8.37, 27.36], [-0.01, 1.67, 27.2], [1.24, 2.99, 25.88], [-2.74, 5.91, 49.17], [-2.05, 2.81, 47.88], [-0.09, 5.58, 47.72], [-3.79, 4.41, 47.79], [-1.05, 8.29, 46.23], [-2.98, 5.56, 45.95], [-0.05, 5.64, 44.35], [-2.0, 2.88, 44.33], [-1.98, 6.97, 44.32], [-2.94, 5.62, 42.64], [-1.02, 8.33, 42.64], [-1.98, 2.9, 40.92], [-0.06, 5.62, 40.92], [-3.9, 4.26, 40.92], [-1.02, 8.33, 39.2], [-2.94, 5.62, 39.2], [-0.06, 5.62, 37.48], [-1.98, 2.9, 37.48], [-1.98, 6.97, 37.48], [-2.94, 5.62, 35.76], [-1.02, 8.33, 35.76], [-1.98, 2.9, 34.04], [-0.06, 5.62, 34.04], [-3.9, 4.26, 34.04], [-1.02, 8.33, 32.31], [-2.94, 5.62, 32.31], [-0.07, 5.62, 30.64], [-1.99, 2.9, 30.67], [-1.96, 6.97, 30.63], [-2.87, 5.54, 28.69], [-0.9, 8.29, 28.95], [-1.99, 2.84, 26.53], [-0.07, 5.58, 27.27], [-4.02, 4.12, 26.97], [-1.43, 8.0, 25.81]], "relaxed_positions_A": [[-1.92, 8.14, 7.02], [-3.83, 9.43, 6.84], [-3.83, 6.85, 6.83], [-3.84, 5.43, 8.69], [-1.92, 6.78, 8.79], [-5.75, 4.08, 8.8], [-1.92, 8.14, 10.71], [-3.84, 9.5, 10.68], [-3.84, 6.78, 10.68], [-3.84, 5.43, 12.61], [-1.92, 6.78, 12.61], [-5.76, 4.07, 12.61], [-1.92, 8.14, 14.53], [-3.84, 9.5, 14.53], [-3.84, 6.78, 14.53], [-3.84, 5.43, 16.44], [-1.92, 6.78, 16.44], [-5.76, 4.07, 16.44], [-1.92, 8.14, 18.36], [-3.84, 9.5, 18.36], [-3.84, 6.78, 18.36], [-3.83, 5.4, 20.33], [-1.96, 6.78, 20.3], [-5.75, 4.07, 20.28], [-1.92, 8.14, 22.16], [-3.85, 9.45, 22.18], [-3.97, 6.73, 22.34], [-3.77, 5.41, 24.42], [-1.91, 6.7, 23.97], [-5.66, 4.04, 24.04], [-5.75, 8.14, 7.02], [0.0, 4.0, 6.84], [0.0, 1.43, 6.83], [-7.67, 5.43, 8.69], [-5.75, 6.78, 8.79], [1.92, 4.08, 8.8], [-5.76, 8.14, 10.71], [0.0, 4.07, 10.68], [0.0, 1.35, 10.68], [0.0, 0.0, 12.61], [-5.76, 6.78, 12.61], [1.92, 4.07, 12.61], [-5.76, 8.14, 14.53], [0.0, 4.07, 14.53], [0.0, 1.36, 14.53], [-7.67, 5.43, 16.44], [-5.76, 6.78, 16.44], [1.92, 4.07, 16.44], [1.92, 2.71, 18.36], [0.0, 4.07, 18.36], [0.0, 1.36, 18.36], [-7.67, 5.43, 20.28], [-5.75, 6.77, 20.24], [1.92, 4.07, 20.27], [1.91, 2.68, 22.09], [-0.05, 4.03, 22.13], [0.13, 1.28, 22.28], [-3.92, 10.66, 24.17], [-5.94, 6.48, 24.76], [1.8, 3.97, 23.93], [-1.92, 2.71, 7.02], [-3.83, 4.0, 6.84], [0.0, 6.85, 6.83], [0.0, 5.43, 8.69], [1.92, 6.78, 8.79], [-1.92, 4.08, 8.8], [-1.92, 2.71, 10.71], [-3.84, 4.07, 10.68], [0.0, 6.78, 10.68], [0.0, 5.43, 12.61], [1.92, 6.78, 12.61], [-1.92, 4.07, 12.61], [-1.92, 2.71, 14.53], [-3.84, 4.07, 14.53], [0.0, 6.78, 14.53], [0.0, 5.43, 16.44], [1.92, 6.78, 16.44], [-1.92, 4.07, 16.44], [-1.92, 2.71, 18.36], [-3.84, 4.07, 18.36], [0.0, 6.78, 18.36], [-0.02, 5.42, 20.25], [-1.88, 1.34, 20.31], [-1.93, 4.06, 20.26], [-1.91, 2.68, 22.26], [-3.77, 4.05, 22.24], [-0.0, 6.79, 22.12], [-0.01, 5.44, 23.97], [1.97, 6.65, 24.03], [-1.92, 3.94, 24.28], [1.1, 3.27, 49.1], [-5.88, 5.6, 47.81], [-3.93, 8.37, 47.65], [0.04, 1.78, 47.73], [2.79, 5.65, 46.17], [0.86, 2.92, 45.88], [-3.88, 8.43, 44.29], [-5.83, 5.67, 44.26], [1.86, 4.34, 44.25], [0.9, 2.98, 42.57], [2.82, 5.69, 42.57], [-5.82, 5.69, 40.85], [-3.9, 8.41, 40.85], [-0.06, 1.62, 40.85], [2.82, 5.69, 39.13], [0.9, 2.98, 39.13], [-3.9, 8.41, 37.41], [-5.82, 5.69, 37.41], [1.86, 4.34, 37.41], [0.9, 2.98, 35.69], [2.82, 5.69, 35.69], [-5.82, 5.69, 33.97], [-3.9, 8.41, 33.97], [-0.06, 1.62, 33.97], [2.82, 5.69, 32.25], [0.9, 2.98, 32.25], [-3.89, 8.41, 30.52], [-5.8, 5.68, 30.52], [1.84, 4.35, 30.57], [0.77, 2.99, 28.96], [2.73, 5.74, 28.7], [-5.85, 5.67, 27.22], [-3.88, 8.43, 27.32], [0.0, 1.73, 27.16], [1.28, 3.02, 25.86], [-2.74, 5.98, 49.1], [-2.05, 2.89, 47.81], [-0.09, 5.65, 47.65], [-3.79, 4.49, 47.73], [-1.05, 8.36, 46.17], [-2.98, 5.63, 45.88], [-0.05, 5.71, 44.29], [-2.0, 2.96, 44.26], [-1.98, 7.05, 44.25], [-2.94, 5.69, 42.57], [-1.02, 8.41, 42.57], [-1.98, 2.98, 40.85], [-0.06, 5.69, 40.85], [-3.9, 4.34, 40.85], [-1.02, 8.41, 39.13], [-2.94, 5.69, 39.13], [-0.06, 5.69, 37.41], [-1.98, 2.98, 37.41], [-1.98, 7.05, 37.41], [-2.94, 5.69, 35.69], [-1.02, 8.41, 35.69], [-1.98, 2.98, 33.97], [-0.06, 5.69, 33.97], [-3.9, 4.34, 33.97], [-1.02, 8.41, 32.25], [-2.94, 5.69, 32.25], [-0.06, 5.69, 30.59], [-2.0, 2.99, 30.56], [-1.96, 7.04, 30.52], [-2.86, 5.66, 28.66], [-0.91, 8.38, 28.89], [-1.98, 2.94, 26.57], [-0.04, 5.64, 27.15], [-4.03, 4.24, 26.76], [-1.46, 8.04, 25.75]], "largest_force_eV_per_A": 0.052}, "notes_on_the_results": {"warnings": ["Ca₃SnO's bare levels, and so the dipole, are those of its partly filled plane, and may be far from a real surface's. So may the line-up, where the crystals hardly bond.", "r²SCAN all but closes Ca₃SnO's gap, so its edges are less sure.", "The joined cell has rearranged, moving an atom of Ca in Ca₃SnO by 2.8 Å, and another search could end elsewhere."]}, "run_times": ["structure search with the learned potential PET-MAD and D3 (160 atoms): 262 s on 16 vCPUs (Intel Xeon).", "r²SCAN+rVV10 potentials and edges of a bulk crystal in our DFT code, 2 runs (3 to 5 atoms): 4 to 9 s each on 16 vCPUs (AMD EPYC, Intel Xeon).", "HSE06 band edges of a bulk crystal in our DFT code, 2 runs (3 to 5 atoms): 5 to 8 s each on 16 vCPUs (AMD EPYC, Intel Xeon).", "r²SCAN+rVV10 relaxation of a slab in our DFT code (160 atoms): 1,921 s on 16 vCPUs (AMD EPYC).", "r²SCAN+rVV10 single point of a slab in our DFT code, 3 runs (70 to 160 atoms): 36 to 207 s each on 16 vCPUs (AMD EPYC, Intel Xeon).", "r²SCAN+rVV10 relaxation of a slab in our DFT code, 2 runs (70 to 90 atoms): 78 to 165 s each on 16 vCPUs (AMD EPYC, Intel Xeon)."]}